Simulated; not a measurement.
{"formula": "BaVF7", "space_group": "P2_1/m", "property": "infrared spectrum", "method": {"name": "r²SCAN, from the harmonic vibrations at Γ and the Born charges", "program": "dft", "known_error": "In our tests of r²SCAN on 200 measured infrared and Raman lines of 41 crystals, half of the frequencies were within 1.6% and nine in ten within 7%, soft ones worst, but no intensity was compared with a measurement."}, "notes": ["By symmetry, the optical modes are 16Ag + 11Bg, seen in Raman spectra alone; and 10Au + 14Bu, seen in infrared spectra alone.", "Only a few kinds of bond are examined in naming a mode's motion, so it may also stretch others.", "The lines are at their harmonic, transverse frequencies. Stability away from Γ wasn't calculated. Intensities are areas, averaged over directions and for a mole of the formula as it's written. A relative one has the largest as 100, and is null where symmetry forbids the line. Brackets give the direction of the field that is absorbed. Only the main shares of the kinetic energy are given.", "The remaining notes are on the crystal's structure and ground state.", "The gap of a halide in r²SCAN is typically 25 to 35% too narrow, by our tests."], "caution": "Some of these results are doubtful; see the notes after them.", "values": {"infrared_active_lines": 24, "strongest_line_cm-1": 508, "its_intensity_km_per_mol": 756, "total_intensity_km_per_mol": 3087, "highest_polar_longitudinal_frequency_cm-1": 716, "lines": [{"frequency_cm-1": 32, "symmetry": "Bg", "relative_intensity": null, "raman_active": true, "kinetic_energy": "F 90%", "motion": "turns VF₇ groups"}, {"frequency_cm-1": 53, "symmetry": "Ag", "relative_intensity": null, "raman_active": true, "kinetic_energy": "Ba 50%, F 37%"}, {"frequency_cm-1": 60, "symmetry": "Au (∥ b)", "relative_intensity": 9, "raman_active": false, "kinetic_energy": "F 72%, Ba 26%"}, {"frequency_cm-1": 65, "symmetry": "Bu (⊥ b)", "relative_intensity": 7, "raman_active": false, "kinetic_energy": "F 71%, Ba 26%"}, {"frequency_cm-1": 67, "symmetry": "Ag", "relative_intensity": null, "raman_active": true, "kinetic_energy": "Ba 73%, F 24%"}, {"frequency_cm-1": 71, "symmetry": "Bg", "relative_intensity": null, "raman_active": true, "kinetic_energy": "F 86%"}, {"frequency_cm-1": 75, "symmetry": "Au (∥ b)", "relative_intensity": 0, "raman_active": false, "kinetic_energy": "F 98%", "motion": "turns VF₇ groups"}, {"frequency_cm-1": 79, "symmetry": "Ag", "relative_intensity": null, "raman_active": true, "kinetic_energy": "F 76%, V 23%", "motion": "shifts VF₇ groups"}, {"frequency_cm-1": 88, "symmetry": "Bg", "relative_intensity": null, "raman_active": true, "kinetic_energy": "F 48%, Ba 40%"}, {"frequency_cm-1": 92, "symmetry": "Ag", "relative_intensity": null, "raman_active": true, "kinetic_energy": "F 67%, Ba 31%"}, {"frequency_cm-1": 101, "symmetry": "Bu (⊥ b)", "relative_intensity": 13, "raman_active": false, "kinetic_energy": "F 63%, Ba 34%"}, {"frequency_cm-1": 107, "symmetry": "Au (∥ b)", "relative_intensity": 0, "raman_active": false, "kinetic_energy": "F 99%", "motion": "turns VF₇ groups"}, {"frequency_cm-1": 111, "symmetry": "Ag", "relative_intensity": null, "raman_active": true, "kinetic_energy": "F 89%", "motion": "bends VF₇ groups"}, {"frequency_cm-1": 114, "symmetry": "Bg", "relative_intensity": null, "raman_active": true, "kinetic_energy": "F 73%, Ba 26%", "motion": "turns VF₇ groups"}, {"frequency_cm-1": 136, "symmetry": "Bu (⊥ b)", "relative_intensity": 5, "raman_active": false, "kinetic_energy": "F 78%, Ba 16%", "motion": "bends VF₇ groups"}, {"frequency_cm-1": 136, "symmetry": "Bg", "relative_intensity": null, "raman_active": true, "kinetic_energy": "F 73%, V 15%"}, {"frequency_cm-1": 147, "symmetry": "Au (∥ b)", "relative_intensity": 7, "raman_active": false, "kinetic_energy": "F 63%, Ba 28%"}, {"frequency_cm-1": 155, "symmetry": "Bu (⊥ b)", "relative_intensity": 19, "raman_active": false, "kinetic_energy": "F 57%, Ba 38%"}, {"frequency_cm-1": 157, "symmetry": "Ag", "relative_intensity": null, "raman_active": true, "kinetic_energy": "F 56%, Ba 37%"}, {"frequency_cm-1": 280, "symmetry": "Bg", "relative_intensity": null, "raman_active": true, "kinetic_energy": "F 100%", "motion": "bends VF₇ groups"}, {"frequency_cm-1": 293, "symmetry": "Au (∥ b)", "relative_intensity": 0, "raman_active": false, "kinetic_energy": "F 100%", "motion": "bends VF₇ groups"}, {"frequency_cm-1": 297, "symmetry": "Ag", "relative_intensity": null, "raman_active": true, "kinetic_energy": "F 97%", "motion": "bends VF₇ groups"}, {"frequency_cm-1": 311, "symmetry": "Au (∥ b)", "relative_intensity": 10, "raman_active": false, "kinetic_energy": "F 96%", "motion": "bends VF₇ groups"}, {"frequency_cm-1": 312, "symmetry": "Bu (⊥ b)", "relative_intensity": 5, "raman_active": false, "kinetic_energy": "F 96%"}, {"frequency_cm-1": 313, "symmetry": "Bg", "relative_intensity": null, "raman_active": true, "kinetic_energy": "F 98%", "motion": "bends VF₇ groups"}, {"frequency_cm-1": 315, "symmetry": "Ag", "relative_intensity": null, "raman_active": true, "kinetic_energy": "F 98%"}, {"frequency_cm-1": 350, "symmetry": "Bu (⊥ b)", "relative_intensity": 2, "raman_active": false, "kinetic_energy": "F 99%", "motion": "bends VF₇ groups"}, {"frequency_cm-1": 356, "symmetry": "Au (∥ b)", "relative_intensity": 11, "raman_active": false, "kinetic_energy": "F 73%, V 27%", "motion": "bends VF₇ groups"}, {"frequency_cm-1": 372, "symmetry": "Ag", "relative_intensity": null, "raman_active": true, "kinetic_energy": "F 85%", "motion": "bends VF₇ groups"}, {"frequency_cm-1": 375, "symmetry": "Bu (⊥ b)", "relative_intensity": 4, "raman_active": false, "kinetic_energy": "F 72%, V 28%", "motion": "bends VF₇ groups"}, {"frequency_cm-1": 376, "symmetry": "Au (∥ b)", "relative_intensity": 1, "raman_active": false, "kinetic_energy": "F 96%", "motion": "bends VF₇ groups"}, {"frequency_cm-1": 378, "symmetry": "Bg", "relative_intensity": null, "raman_active": true, "kinetic_energy": "F 77%, V 22%", "motion": "bends VF₇ groups"}, {"frequency_cm-1": 379, "symmetry": "Ag", "relative_intensity": null, "raman_active": true, "kinetic_energy": "F 83%, V 17%", "motion": "bends VF₇ groups"}, {"frequency_cm-1": 393, "symmetry": "Bu (⊥ b)", "relative_intensity": 10, "raman_active": false, "kinetic_energy": "F 97%"}, {"frequency_cm-1": 397, "symmetry": "Bg", "relative_intensity": null, "raman_active": true, "kinetic_energy": "F 100%"}, {"frequency_cm-1": 405, "symmetry": "Bu (⊥ b)", "relative_intensity": 9, "raman_active": false, "kinetic_energy": "F 68%, V 32%", "motion": "bends VF₇ groups"}, {"frequency_cm-1": 408, "symmetry": "Ag", "relative_intensity": null, "raman_active": true, "kinetic_energy": "F 81%, V 19%", "motion": "bends VF₇ groups"}, {"frequency_cm-1": 417, "symmetry": "Bu (⊥ b)", "relative_intensity": 1, "raman_active": false, "kinetic_energy": "F 97%"}, {"frequency_cm-1": 424, "symmetry": "Ag", "relative_intensity": null, "raman_active": true, "kinetic_energy": "F 95%", "motion": "bends VF₇ groups"}, {"frequency_cm-1": 430, "symmetry": "Au (∥ b)", "relative_intensity": 3, "raman_active": false, "kinetic_energy": "F 100%", "motion": "bends VF₇ groups"}, {"frequency_cm-1": 435, "symmetry": "Bg", "relative_intensity": null, "raman_active": true, "kinetic_energy": "F 100%", "motion": "bends VF₇ groups"}, {"frequency_cm-1": 459, "symmetry": "Ag", "relative_intensity": null, "raman_active": true, "kinetic_energy": "F 96%", "motion": "bends VF₇ groups"}, {"frequency_cm-1": 460, "symmetry": "Bu (⊥ b)", "relative_intensity": 12, "raman_active": false, "kinetic_energy": "F 95%", "motion": "bends VF₇ groups"}, {"frequency_cm-1": 508, "symmetry": "Bu (⊥ b)", "relative_intensity": 100, "raman_active": false, "kinetic_energy": "F 64%, V 35%", "motion": "stretches V–F antisymmetrically"}, {"frequency_cm-1": 535, "symmetry": "Ag", "relative_intensity": null, "raman_active": true, "kinetic_energy": "F 57%, V 43%", "motion": "stretches V–F antisymmetrically"}, {"frequency_cm-1": 607, "symmetry": "Ag", "relative_intensity": null, "raman_active": true, "kinetic_energy": "F 63%, V 37%", "motion": "stretches V–F antisymmetrically"}, {"frequency_cm-1": 615, "symmetry": "Bu (⊥ b)", "relative_intensity": 48, "raman_active": false, "kinetic_energy": "F 80%, V 20%", "motion": "stretches V–F"}, {"frequency_cm-1": 631, "symmetry": "Ag", "relative_intensity": null, "raman_active": true, "kinetic_energy": "F 96%", "motion": "stretches V–F"}, {"frequency_cm-1": 631, "symmetry": "Au (∥ b)", "relative_intensity": 88, "raman_active": false, "kinetic_energy": "F 61%, V 39%", "motion": "stretches V–F antisymmetrically"}, {"frequency_cm-1": 638, "symmetry": "Bu (⊥ b)", "relative_intensity": 45, "raman_active": false, "kinetic_energy": "F 81%, V 19%", "motion": "stretches V–F"}, {"frequency_cm-1": 659, "symmetry": "Bg", "relative_intensity": null, "raman_active": true, "kinetic_energy": "F 56%, V 43%", "motion": "stretches V–F antisymmetrically"}]}, "structure": {"cell": {"a": 4.858, "b": 7.386, "c": 6.846, "beta": 94.19}, "sites": [["Ba", "2e", 0.0366, 0.25, 0.3138], ["V", "2e", 0.4503, 0.25, 0.7842], ["F", "2e", 0.1606, 0.25, 0.9338], ["F", "2e", 0.5684, 0.25, 0.5229], ["F", "2e", 0.6094, 0.25, 0.0417], ["F", "4f", 0.1988, 0.082, 0.6503], ["F", "4f", 0.342, 0.5512, 0.2097]], "relaxed_in": "r²SCAN", "starting_structure": "a guess, made by putting other elements into a known structure and scaling its cell"}, "ground_state": {"method": "r²SCAN", "program": "dft", "energy_above_hull_meV_per_atom": 46, "magnetic_order": "none"}, "notes_on_the_results": {"notes": ["The second strongest line, at 631 cm⁻¹, is 88% as strong as the strongest, so a small error could make them change places.", "The Born charges, as means over directions and each element's atoms, are 3.02 for Ba, 4.41 for V and −1.06 for F. A line's dipole needn't follow from the mean Born charges, since their principal values run from −2.19 to −0.43 for F."]}, "run_times": {"this_property": ["r²SCAN DFPT Γ-point phonons, permittivity and Born charges with their ground state (18 atoms, 60 k-points, further k-points of its own for the field's response): 69 s on 16 vCPUs (Intel Xeon)."]}}